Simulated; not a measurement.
{"formula": "SrAlB3O7", "space_group": "Cmme", "property": "lattice thermal conductivity", "of": {"temperature_K": 300}, "method": {"name": "the phonons' Boltzmann equation with three-phonon, four-phonon and isotope scattering, and wave-like tunnelling between branches, on forces from r²SCAN", "program": "The DFT code, phono3py 4.13 and FourPhonon 1.3, with our own scripts for the force constants", "known_error": "In our test of r²SCAN near 300 K on 44 crystals that are bonded in three dimensions, it lay typically 13% above single crystals' measured values and 50% above polycrystals', and one in ten was off by a factor of 2."}, "notes": ["The conductivity is a mean over directions, for the perfect lattice as it is at 0 K, whether or not that survives to this temperature.", "The force constants were fitted to the forces in 58 randomly displaced supercells, with Born charges found by perturbation theory with r²SCAN.", "The strongest bonds set the cubic forces' share, which says little of a loosely held atom.", "The carriers' medians are weighted by the heat that each mode carries, and that of the free path needn't be the product of the other two. These medians follow whichever modes still carry the heat, so more scattering can raise them.", "Branches are counted from the lowest at each wavevector.", "The phonons' mesh has 270 wavevectors, and a listed mode's share of the heat is that of all its equivalent wavevectors together. The modes nearest Γ also stand for the longer waves that the mesh misses, so their shares, and those of the lowest frequencies, depend on the mesh.", "Tunnelling between branches is in the conductivity, and is left out of the shares of the heat and of the medians.", "The crystal is taken as perfectly ordered, and any mixing of its elements on one kind of site, as in a solid solution, would usually lower the conductivity, and greatly if their masses differ widely.", "Wavevectors q are in the reciprocal axes of the conventional cell. After ≡ comes the shortest equivalent one.", "The remaining notes are on the crystal's structure and ground state.", "The gap in r²SCAN is typically 20 to 30% too narrow, by our tests."], "structure": {"cell": {"a": 8.089, "b": 11.849, "c": 4.41}, "sites": [["Sr", "4e", 0.25, 0.25, 0], ["Al", "4c", 0, 0, 0], ["B", "4b", 0.25, 0, 0.5], ["B", "8m", 0, 0.1353, 0.4629], ["O", "4g", 0, 0.25, 0.3462], ["O", "8m", 0, 0.1282, 0.7779], ["O", "16o", 0.145, 0.072, 0.304]], "relaxed_in": "r²SCAN", "starting_structure": "a guess, made by putting other elements into another crystal's structure, and relaxing or resizing it with learned potentials"}, "values": {"conductivity_W_per_m_K": 12, "conductivity_by_axis_W_per_m_K": {"a": 12, "b": 12, "c": 12}, "isotopically_pure_conductivity_W_per_m_K": 12, "conductivity_in_100_nm_grains_W_per_m_K": 7.6, "conductivity_by_axis_within_one_100_nm_grain_W_per_m_K": {"a": 8.1, "b": 7.4, "c": 7.3}, "frequency_below_which_heat_is_carried_in_100_nm_grains_cm-1": {"50%": 185, "90%": 519}, "percent_of_heat_by_the_lowest_three_branches_in_100_nm_grains": 36, "lattice_thermal_diffusivity_mm2_per_s": 4.7, "isochoric_heat_capacity_MJ_per_m3_K": 2.62, "heat_carriers": {"median_free_path_nm": 58, "median_speed_km_per_s": 4.7, "median_lifetime_ps": 11, "percent_of_heat_capacity_that_carries_half_the_heat": 0.64}, "frequency_below_which_heat_is_carried_cm-1": {"50%": 96, "90%": 436}, "percent_of_heat_by_frequency_cm-1": {"0 to 100": 52, "100 to 200": 18, "200 to 300": 14, "300 to 400": 5, "400 to 500": 5, "500 to 600": 4, "over 600": 3}, "percent_of_heat_by_branch": {"1": 14, "2": 24, "3": 19, "4": 5, "5": 2, "6": 2, "7 to 72": 33}, "modes_that_carry_the_most_heat": [{"branch": 3, "at": "q = (0, 1/3, 0)", "equivalent_wavevectors": 2, "frequency_cm-1": 97, "speed_km_per_s": 9.3, "lifetime_ps": 30, "percent_of_heat": 6.4}, {"branch": 3, "at": "q = (0, 0, 1/9)", "equivalent_wavevectors": 2, "frequency_cm-1": 80, "speed_km_per_s": 8.5, "lifetime_ps": 33, "percent_of_heat": 5.2}, {"branch": 3, "at": "q = (1/5, 0, 0)", "equivalent_wavevectors": 2, "frequency_cm-1": 74, "speed_km_per_s": 8.1, "lifetime_ps": 33, "percent_of_heat": 4.6}, {"branch": 2, "at": "q = (1/5, 0, 1/9)", "equivalent_wavevectors": 4, "frequency_cm-1": 68, "speed_km_per_s": 5.0, "lifetime_ps": 40, "percent_of_heat": 3.7}, {"branch": 2, "at": "q = (0, 1/3, 1/9)", "equivalent_wavevectors": 4, "frequency_cm-1": 76, "speed_km_per_s": 5.2, "lifetime_ps": 32, "percent_of_heat": 3.5}, {"branch": 2, "at": "q = (1/5, 1/3, 0)", "equivalent_wavevectors": 4, "frequency_cm-1": 70, "speed_km_per_s": 4.8, "lifetime_ps": 35, "percent_of_heat": 3.1}, {"branch": 2, "at": "q = (0, 1/3, 0)", "equivalent_wavevectors": 2, "frequency_cm-1": 53, "speed_km_per_s": 5.3, "lifetime_ps": 33, "percent_of_heat": 2.4}, {"branch": 1, "at": "q = (1/5, 0, 1/9)", "equivalent_wavevectors": 4, "frequency_cm-1": 66, "speed_km_per_s": 5.3, "lifetime_ps": 22, "percent_of_heat": 2.3}], "heat_capacity_weighted_anharmonic_linewidth_percent_of_frequency": 1.1, "cubic_forces_at_classical_thermal_displacements_percent_of_harmonic": 10, "four_phonon_percent_of_heat_carrying_phonons_scattering": 5, "tunnelling_percent_of_conductivity": 5}, "ground_state": {"method": "r²SCAN", "program": "dft", "energy_above_hull_meV_per_atom": 0, "magnetic_order": "none"}, "notes_on_the_results": {"notes": ["The conductivity would be 5% higher without four-phonon scattering, and unchanged in the relaxation-time approximation.", "Our own correction for the longest sound waves, which phono3py's mesh samples poorly, gives 18% of the conductivity.", "The grains' walls are taken to scatter every phonon. The conductivity in grains includes 0.66 W/(m K) of tunnelling, which was calculated again with the walls' scattering added to the modes' widths. The values by axis within one grain include tunnelling.", "Tunnelling isn't calculated again for the mean values without four-phonon scattering and with one isotope of each element, but is held at 0.66 W/(m K).", "By the fitted force constants, the lowest optical mode at Γ is 105 cm⁻¹, moving the atoms mostly along c, with 93% of its kinetic energy on Sr; and the lowest mode of the waves that double the cell, at the zone-boundary point q = (1, 0, 0) ≡ (0, 1, 0), is 98 cm⁻¹, with 99% of its kinetic energy on Sr. A mode can be low because its atoms are heavy, so these shares needn't show which atom is held most loosely.", "A separate calculation of its harmonic spectrum, by frozen waves, found no imaginary mode at its own wavevectors."]}, "run_times": {"this_property": ["Drawing of randomly displaced supercells: 2 s on 4 vCPUs (AMD EPYC).", "r²SCAN single point, 62 runs: from 7 s (96 atoms, 4 k-points) to 28 s (120 atoms, 2×2×2 k-mesh) on 16 vCPUs (AMD EPYC), summing to 12 min.", "r²SCAN DFPT permittivity and Born charges with their ground state (24 atoms, 54 k-points, further k-points of its own for the field's response): 12 s on 16 vCPUs (AMD EPYC).", "phono3py and FourPhonon, phonon Boltzmann transport with three-phonon scattering and randomly sampled four-phonon processes, after a fit of force constants to given forces (24 atoms, 270 three-phonon q-points): 7.6 min on 16 vCPUs (AMD EPYC).", "Together these used 5.3 vCPU-hours."]}}